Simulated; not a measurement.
{"material": "P6₃/mmc CuScO₂(11-20) on P4/nmm BaHfN₂(001)", "family": "junctions of semiconductors and insulators", "design": {"substrate": "BaHfN2", "film": "CuScO2", "fit": 1}, "method": "One abrupt interface between two stoichiometric slabs in vacuum, at 0 K, with the film strained to the substrate. Indices are on the axes of each space group's standard setting. Each crystal was relaxed beforehand in r²SCAN+rVV10 in VASP. The learned potential PET-MAD ranked its faces and endings, and with D3 chose the arrangement, and but for magnetic metals and some other magnets set the film's thinning and inner displacements and each slab's far face, which DFT holds as they are. r²SCAN+rVV10 in our DFT code (PAW, 480 eV, dipole correction) relaxed up to 6 Å on each side of the interface, and the same atoms of each slab alone, for up to three pairs of endings. The values are those of the pair with the highest work of separation less the cost of its two cuts, which is the potential's less what the bare slabs gain in DFT. Band edges are those of the unstrained bulk crystals in HSE06, plus any spin–orbit shift from r²SCAN in VASP, lined up by the atoms' potentials in each slab's middle, and followed to the interface along any field there.", "check_against_measurements": {"summary": "The valence offsets were compared with published measurements on 103 pairs, whatever face was measured, and the conduction offsets on 40, many of them derived from measured gaps. They were 0.91 and 0.93 eV off (root mean square). Half of the valence offsets were within 0.38 eV, but 19 missed by over 1 eV, and the worst by 3.9 eV. Sorted afterwards, those with a face that is said to be made neutral by a partly filled plane, or with a warning of a field, did no better than predicting no change, and those with a gap of over 6 eV were about 1.2 eV off. The work and the dipole are unchecked. About a fifth of the library was added after this comparison: most of its magnets, ordered alloys and semimetals, every crystal of over 24 atoms, and those with Pr, Nd or a noble gas.", "properties": {"valence offset": {"bar": "missed, with a mean error in a change of 0.92 eV, against a bar of 0.35 and 1.76 for predicting no change", "least_change_taken_as_resolved": "0.95 eV"}, "conduction offset": {"bar": "missed, with a mean error in a change of 0.70 eV, against a bar of 0.35 and 1.42 for predicting no change", "least_change_taken_as_resolved": "0.95 eV"}}}, "warnings": ["Nothing tests how far the two crystals would react in time, or whether this interface could be grown. Other faces, endings or oxygen contents can give very different values."], "substrate": {"formula": "BaHfN2", "space_group": "P4/nmm", "lattice_lengths_A": [4.123, 4.123, 8.356], "face": "(001)", "cells_in_the_ending": 1, "outer_planes_before_relaxing": "BaN, Hf at 2.2 Å, N₂ at 2.9 Å", "on_the_relaxed_bare_face": "each element's outermost atom lies at a depth of 0.0 Å for Ba, 0.3 Å for N and 2.3 Å for Hf", "hse06_gap_eV": 2.14, "r2scan_rvv10_gap_without_spin_orbit_coupling_eV": 1.6, "spin_orbit_coupling_included": true, "bare_ionisation_energy_eV": 2.51, "bare_electron_affinity_eV": 0.37}, "film": {"formula": "CuScO2", "space_group": "P6_3/mmc", "lattice_lengths_A": [3.212, 3.212, 11.378], "face": "(11-20)", "cells_in_the_ending": 1, "outer_planes_before_relaxing": "Cu₂Sc₂O₄, Cu₂Sc₂O₄ at 1.6 Å", "on_the_relaxed_bare_face": "each element's outermost atom lies at a depth of 0.0 Å for O, 0.1 Å for Sc and 0.1 Å for Cu", "note": "The lattice lengths are the unstrained crystal's, and the bare levels the strained film's.", "hse06_gap_eV": 3.65, "r2scan_rvv10_gap_without_spin_orbit_coupling_eV": 2.55, "spin_orbit_coupling_included": true, "bare_ionisation_energy_eV": 4.84, "bare_electron_affinity_eV": 1.19}, "fit": "1 cell of CuScO₂(11-20) on 4 of BaHfN₂(001), with [1-100] along [110], in 68.0 Å² and 192 atoms; the film is strained by +4.8% and +2.5% in the plane and −2.1% along its normal", "values": {"valence_offset_eV": -0.34, "conduction_offset_eV": 1.17, "work_of_separation_J_per_m2": 1.66, "shortest_distance_across_A": 1.94, "interface_dipole_eV": 1.98, "alignment": "straddling (type I), with the lower conduction edge in BaHfN₂ and the higher valence edge in BaHfN₂"}, "standard_errors": {}, "definitions": {"valence_offset_eV": "The film's valence edge less the substrate's.", "conduction_offset_eV": "The film's conduction edge less the substrate's.", "work_of_separation_J_per_m2": "The energy to part the interface into two relaxed slabs, with the film still strained.", "shortest_distance_across_A": "The shortest distance between an atom of the substrate and one of the film.", "interface_dipole_eV": "How far joining raises the film's levels against the substrate's, from where a common vacuum level puts them."}, "search": ["the learned potential PET-MAD, with D3's dispersion, relaxed 32 placings, and has a work of separation of 1.74 J/m² for this one", "BaHfN₂ ends, before relaxing and in one cell of its face, in BaN, Hf at 2.2 Å, N₂ at 2.9 Å", "CuScO₂ ends, before relaxing and in one cell of its face, in Cu₂Sc₂O₄, Cu₂Sc₂O₄ at 1.6 Å"], "other_endings": [], "bonding": "shortest distance across 1.94 Å (Cu–N, the film's atom first); contacts within 1.17 times their covalent radii and 0.7 Å of both atoms' shortest: Cu–N 2.9 per nm² at 1.94 Å, Sc–N 2.9 per nm² at 2.17 Å, O–Ba 11.8 per nm² at 2.62–3.09 Å, Cu–Ba 2.9 per nm² at 3.54–3.55 Å", "structure": {"cell_A": [[4.123, 4.123, 0.0], [-8.246, 8.246, 0.0], [0.0, 0.0, 56.0]], "symbols": "Ba N Hf N N Hf N Ba Ba N Hf N N Hf N Ba Ba N Hf N N Hf N Ba Ba N Hf N N Hf N Ba Ba N Hf N N Hf N Ba Ba N Hf N N Hf N Ba Ba N Hf N N Hf N Ba Ba N Hf N N Hf N Ba Ba N Hf N N Hf N Ba Ba N Hf N N Hf N Ba Ba N Hf N N Hf N Ba Ba N Hf N N Hf N Ba Cu Cu Sc Sc O O O O Cu Cu Sc Sc O O O O Cu Cu Sc Sc O O O O Cu Cu Sc Sc O O O O Cu Cu Sc Sc O O O O Cu Cu Sc Sc O O O O Cu Cu Sc Sc O O O O Cu Cu Sc Sc O O O O Cu Cu Sc Sc O O O O Cu Cu Sc Sc O O O O Cu Cu Sc Sc O O O O Cu Cu Sc Sc O O O O", "substrate_atoms": 96, "positions_from_the_learned_potential_A": [[-4.12, 6.18, 7.18], [-2.07, 4.12, 7.53], [-2.06, 4.12, 9.49], [0.0, 8.24, 10.21], [-2.06, 6.18, 10.22], [-4.12, 6.18, 10.92], [-4.12, 6.18, 12.9], [-2.06, 4.12, 13.12], [-4.12, 6.18, 15.65], [-2.06, 4.12, 15.87], [-2.06, 4.12, 17.85], [-4.12, 4.12, 18.56], [-2.06, 6.18, 18.56], [-4.12, 6.18, 19.28], [-4.12, 6.18, 21.26], [-2.06, 4.12, 21.48], [-4.12, 6.18, 24.01], [-2.06, 4.12, 24.23], [-2.06, 4.13, 26.2], [-0.02, 8.21, 26.86], [-2.08, 6.16, 26.98], [-4.18, 6.12, 27.63], [-4.3, 6.01, 29.55], [-2.06, 4.13, 29.75], [-4.12, 10.3, 7.18], [-2.07, 8.24, 7.53], [-2.06, 8.24, 9.49], [-4.12, 8.24, 10.21], [-2.06, 10.3, 10.22], [-4.12, 10.31, 10.92], [-4.12, 10.31, 12.9], [-2.06, 8.25, 13.12], [-4.12, 10.31, 15.65], [-2.06, 8.25, 15.87], [-2.06, 8.25, 17.85], [-4.12, 8.25, 18.56], [-6.18, 6.18, 18.56], [-4.12, 10.31, 19.28], [-4.12, 10.31, 21.26], [-2.06, 8.25, 21.48], [-4.12, 10.31, 24.01], [-2.06, 8.25, 24.23], [-2.09, 8.22, 26.21], [-4.15, 8.23, 26.97], [-2.1, 10.29, 26.86], [-4.12, 10.31, 27.65], [-4.12, 10.31, 29.63], [-2.15, 8.15, 30.0], [0.0, 2.06, 7.18], [-6.19, 8.24, 7.53], [-6.18, 8.24, 9.49], [-4.12, 12.37, 10.21], [-6.18, 10.3, 10.22], [0.0, 2.06, 10.92], [0.0, 2.06, 12.9], [-6.18, 8.25, 13.12], [0.0, 2.06, 15.65], [-6.18, 8.25, 15.87], [-6.18, 8.25, 17.85], [0.0, 0.0, 18.56], [2.06, 2.06, 18.56], [0.0, 2.06, 19.28], [0.0, 2.06, 21.26], [-6.18, 8.25, 21.48], [0.0, 2.06, 24.01], [-6.18, 8.25, 24.23], [-6.18, 8.25, 26.2], [-8.22, 8.27, 26.97], [-6.14, 10.33, 26.86], [0.07, 2.13, 27.63], [0.17, 2.24, 29.55], [-6.19, 8.25, 29.75], [0.0, 6.18, 7.18], [2.05, 4.12, 7.53], [2.06, 4.12, 9.49], [0.0, 4.12, 10.21], [2.06, 6.18, 10.22], [0.0, 6.18, 10.92], [-0.0, 6.18, 12.9], [2.06, 4.12, 13.12], [-0.0, 6.18, 15.65], [2.06, 4.12, 15.87], [2.06, 4.12, 17.85], [0.0, 4.12, 18.56], [2.06, 6.18, 18.56], [-0.0, 6.18, 19.28], [-0.0, 6.18, 21.26], [2.06, 4.12, 21.48], [-0.0, 6.18, 24.01], [2.06, 4.12, 24.23], [2.09, 4.16, 26.21], [0.02, 4.17, 26.86], [-2.04, 2.09, 26.97], [0.0, 6.19, 27.65], [0.0, 6.19, 29.63], [2.17, 4.22, 30.02], [-1.21, 9.13, 48.67], [1.2, 3.29, 48.67], [-6.19, 8.26, 48.73], [-2.07, 4.14, 48.73], [-2.53, 10.41, 48.82], [-5.74, 10.24, 48.82], [-0.09, 4.6, 48.82], [0.08, 7.81, 48.82], [-3.51, 6.83, 47.28], [-0.63, 1.46, 47.27], [-4.13, 10.33, 47.5], [-0.01, 6.2, 47.5], [-4.74, 8.21, 47.36], [-7.64, 8.32, 47.36], [-2.01, 2.7, 47.36], [-2.13, 5.6, 47.36], [-1.35, 8.98, 45.82], [1.34, 3.43, 45.82], [-6.19, 8.26, 45.74], [-2.07, 4.15, 45.74], [-2.7, 10.29, 45.8], [-5.56, 10.36, 45.8], [0.03, 4.78, 45.8], [-0.04, 7.64, 45.8], [-3.44, 6.9, 44.24], [-0.7, 1.39, 44.24], [-4.13, 10.33, 44.24], [-0.01, 6.21, 44.24], [-4.76, 8.22, 44.24], [-7.63, 8.31, 44.24], [-2.02, 2.71, 44.24], [-2.12, 5.58, 44.24], [-1.38, 8.96, 42.67], [1.36, 3.46, 42.67], [-6.19, 8.26, 42.67], [-2.07, 4.15, 42.67], [-2.7, 10.28, 42.67], [-5.57, 10.37, 42.67], [0.04, 4.78, 42.67], [-0.06, 7.64, 42.67], [-3.44, 6.9, 41.1], [-0.7, 1.39, 41.1], [-4.13, 10.33, 41.1], [-0.01, 6.21, 41.1], [-4.76, 8.22, 41.1], [-7.63, 8.31, 41.1], [-2.02, 2.71, 41.1], [-2.12, 5.58, 41.1], [-1.38, 8.96, 39.53], [1.36, 3.46, 39.53], [-6.19, 8.26, 39.53], [-2.07, 4.15, 39.53], [-2.7, 10.28, 39.53], [-5.57, 10.37, 39.53], [0.04, 4.78, 39.53], [-0.06, 7.64, 39.53], [-3.44, 6.9, 37.95], [-0.7, 1.39, 37.96], [-4.13, 10.33, 37.96], [-0.01, 6.21, 37.96], [-4.76, 8.22, 37.95], [-7.63, 8.31, 37.96], [-2.02, 2.71, 37.96], [-2.12, 5.58, 37.96], [-1.38, 8.95, 36.39], [1.37, 3.46, 36.39], [-6.19, 8.26, 36.38], [-2.07, 4.15, 36.38], [-2.7, 10.27, 36.38], [-5.56, 10.38, 36.38], [0.05, 4.78, 36.38], [-0.06, 7.64, 36.38], [-3.44, 6.89, 34.88], [-0.69, 1.4, 34.88], [-4.13, 10.32, 34.87], [-0.01, 6.21, 34.87], [-4.76, 8.23, 34.84], [-7.63, 8.3, 34.84], [-2.04, 2.71, 34.84], [-2.1, 5.59, 34.84], [-1.29, 9.04, 33.31], [1.27, 3.36, 33.32], [-6.19, 8.26, 33.21], [-2.06, 4.14, 33.21], [-2.66, 10.26, 33.24], [-5.61, 10.38, 33.23], [0.06, 4.73, 33.24], [-0.06, 7.68, 33.23], [-4.04, 6.29, 31.44], [-0.1, 1.99, 31.44], [-4.12, 10.31, 31.81], [-0.0, 6.2, 31.81], [-4.63, 8.27, 31.83], [-7.75, 8.23, 31.82], [-2.08, 2.58, 31.83], [-2.04, 5.7, 31.82]], "relaxed_positions_A": [[-4.12, 6.18, 7.18], [-2.07, 4.12, 7.53], [-2.06, 4.12, 9.49], [0.0, 8.24, 10.21], [-2.06, 6.18, 10.22], [-4.12, 6.18, 10.92], [-4.12, 6.18, 12.9], [-2.06, 4.12, 13.12], [-4.12, 6.18, 15.65], [-2.06, 4.12, 15.87], [-2.06, 4.12, 17.85], [-4.12, 4.12, 18.56], [-2.06, 6.18, 18.56], [-4.12, 6.18, 19.28], [-4.12, 6.18, 21.26], [-2.06, 4.12, 21.48], [-4.12, 6.18, 24.01], [-2.06, 4.12, 24.23], [-2.06, 4.12, 26.2], [-0.02, 8.21, 26.87], [-2.08, 6.17, 26.95], [-4.18, 6.13, 27.62], [-4.28, 6.03, 29.55], [-2.06, 4.13, 29.76], [-4.12, 10.3, 7.18], [-2.07, 8.24, 7.53], [-2.06, 8.24, 9.49], [-4.12, 8.24, 10.21], [-2.06, 10.3, 10.22], [-4.12, 10.31, 10.92], [-4.12, 10.31, 12.9], [-2.06, 8.25, 13.12], [-4.12, 10.31, 15.65], [-2.06, 8.25, 15.87], [-2.06, 8.25, 17.85], [-4.12, 8.25, 18.56], [-6.18, 6.18, 18.56], [-4.12, 10.31, 19.28], [-4.12, 10.31, 21.26], [-2.06, 8.25, 21.48], [-4.12, 10.31, 24.01], [-2.06, 8.25, 24.23], [-2.09, 8.22, 26.2], [-4.14, 8.23, 26.95], [-2.1, 10.29, 26.87], [-4.12, 10.31, 27.64], [-4.12, 10.31, 29.65], [-2.17, 8.14, 29.99], [0.0, 2.06, 7.18], [-6.19, 8.24, 7.53], [-6.18, 8.24, 9.49], [-4.12, 12.37, 10.21], [-6.18, 10.3, 10.22], [0.0, 2.06, 10.92], [0.0, 2.06, 12.9], [-6.18, 8.25, 13.12], [0.0, 2.06, 15.65], [-6.18, 8.25, 15.87], [-6.18, 8.25, 17.85], [0.0, 0.0, 18.56], [2.06, 2.06, 18.56], [0.0, 2.06, 19.28], [0.0, 2.06, 21.26], [-6.18, 8.25, 21.48], [0.0, 2.06, 24.01], [-6.18, 8.25, 24.23], [-6.18, 8.25, 26.2], [-8.23, 8.26, 26.95], [-6.15, 10.33, 26.87], [0.05, 2.12, 27.62], [0.16, 2.22, 29.55], [-6.19, 8.25, 29.76], [0.0, 6.18, 7.18], [2.05, 4.12, 7.53], [2.06, 4.12, 9.49], [0.0, 4.12, 10.21], [2.06, 6.18, 10.22], [0.0, 6.18, 10.92], [0.0, 6.18, 12.9], [2.06, 4.12, 13.12], [0.0, 6.18, 15.65], [2.06, 4.12, 15.87], [2.06, 4.12, 17.85], [0.0, 4.12, 18.56], [2.06, 6.18, 18.56], [0.0, 6.18, 19.28], [0.0, 6.18, 21.26], [2.06, 4.12, 21.48], [0.0, 6.18, 24.01], [2.06, 4.12, 24.23], [2.09, 4.15, 26.2], [0.02, 4.16, 26.87], [-2.05, 2.08, 26.95], [0.0, 6.19, 27.64], [0.0, 6.19, 29.65], [2.17, 4.23, 29.99], [-1.21, 9.12, 48.69], [1.2, 3.28, 48.68], [-6.19, 8.26, 48.74], [-2.07, 4.14, 48.74], [-2.53, 10.4, 48.84], [-5.74, 10.24, 48.83], [-0.09, 4.6, 48.84], [0.07, 7.8, 48.84], [-3.51, 6.83, 47.29], [-0.63, 1.45, 47.29], [-4.13, 10.32, 47.51], [-0.01, 6.2, 47.51], [-4.74, 8.2, 47.37], [-7.64, 8.32, 47.37], [-2.01, 2.69, 47.37], [-2.13, 5.59, 47.38], [-1.35, 8.98, 45.84], [1.34, 3.42, 45.84], [-6.19, 8.26, 45.75], [-2.07, 4.14, 45.76], [-2.7, 10.29, 45.81], [-5.56, 10.36, 45.81], [0.03, 4.77, 45.81], [-0.04, 7.63, 45.81], [-3.44, 6.9, 44.26], [-0.7, 1.39, 44.26], [-4.13, 10.32, 44.26], [-0.01, 6.2, 44.26], [-4.76, 8.21, 44.26], [-7.63, 8.3, 44.26], [-2.02, 2.71, 44.26], [-2.12, 5.57, 44.26], [-1.38, 8.96, 42.69], [1.36, 3.45, 42.69], [-6.19, 8.26, 42.69], [-2.07, 4.14, 42.69], [-2.7, 10.28, 42.69], [-5.57, 10.37, 42.69], [0.04, 4.77, 42.69], [-0.06, 7.63, 42.69], [-3.44, 6.9, 41.12], [-0.7, 1.39, 41.12], [-4.13, 10.32, 41.12], [-0.01, 6.2, 41.12], [-4.76, 8.21, 41.12], [-7.63, 8.3, 41.12], [-2.02, 2.71, 41.12], [-2.12, 5.57, 41.12], [-1.38, 8.96, 39.54], [1.36, 3.45, 39.54], [-6.19, 8.26, 39.54], [-2.07, 4.14, 39.54], [-2.7, 10.28, 39.54], [-5.57, 10.37, 39.54], [0.04, 4.77, 39.54], [-0.06, 7.63, 39.54], [-3.44, 6.9, 37.97], [-0.7, 1.39, 37.97], [-4.13, 10.32, 37.97], [-0.01, 6.2, 37.97], [-4.76, 8.21, 37.97], [-7.63, 8.3, 37.97], [-2.02, 2.71, 37.97], [-2.12, 5.57, 37.97], [-1.39, 8.94, 36.41], [1.37, 3.46, 36.41], [-6.19, 8.26, 36.39], [-2.07, 4.14, 36.39], [-2.7, 10.26, 36.4], [-5.57, 10.38, 36.4], [0.05, 4.77, 36.4], [-0.07, 7.63, 36.4], [-3.44, 6.89, 34.89], [-0.69, 1.39, 34.89], [-4.13, 10.32, 34.87], [-0.01, 6.2, 34.87], [-4.75, 8.22, 34.87], [-7.64, 8.29, 34.87], [-2.03, 2.69, 34.87], [-2.1, 5.59, 34.87], [-1.29, 9.03, 33.31], [1.28, 3.36, 33.31], [-6.19, 8.26, 33.21], [-2.07, 4.14, 33.21], [-2.65, 10.25, 33.27], [-5.61, 10.38, 33.26], [0.06, 4.72, 33.27], [-0.07, 7.68, 33.26], [-4.04, 6.29, 31.46], [-0.1, 1.98, 31.46], [-4.12, 10.31, 31.81], [-0.0, 6.19, 31.81], [-4.62, 8.27, 31.86], [-7.76, 8.23, 31.86], [-2.08, 2.57, 31.86], [-2.04, 5.7, 31.86]], "largest_force_eV_per_A": 0.008}, "notes_on_the_results": {"warnings": ["In the slab of CuScO₂, the elements' potentials have shifted from the bulk's by amounts that differ by 0.40 eV, and their mean places its edges."]}, "run_times": ["structure search with the learned potential PET-MAD and D3 (192 atoms): 549 s on 16 vCPUs (AMD EPYC).", "r²SCAN+rVV10 potentials and edges of a bulk crystal in our DFT code, 2 runs (8 atoms): 4 to 6 s each on 16 vCPUs (AMD EPYC).", "HSE06 band edges of a bulk crystal in our DFT code, 2 runs (8 atoms): 6 to 8 s each on 16 vCPUs (AMD EPYC, Intel Xeon).", "r²SCAN+rVV10 relaxation of a slab in our DFT code, 3 runs (96 to 192 atoms): 121 to 1,548 s each on 16 vCPUs (AMD EPYC, Intel Xeon).", "r²SCAN+rVV10 single point of a slab in our DFT code, 3 runs (96 to 192 atoms): 44 to 451 s each on 16 vCPUs (AMD EPYC)."]}